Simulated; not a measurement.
{"material": "R-3m RbTbS₂(10-14) on C2/c Nb₂O₅(100)", "family": "junctions of semiconductors and insulators", "design": {"substrate": "Nb2O5", "film": "RbTbS2", "fit": 1}, "method": "One abrupt interface between two stoichiometric slabs in vacuum, at 0 K, with the film strained to the substrate. Indices are on the axes of each space group's standard setting. Each crystal was relaxed beforehand in r²SCAN+rVV10 in VASP. The learned potential PET-MAD ranked its faces and endings, and with D3 chose the arrangement, and but for magnetic metals and some other magnets set the film's thinning and inner displacements and each slab's far face, which DFT holds as they are. r²SCAN+rVV10 in our DFT code (PAW, 480 eV, dipole correction) relaxed up to 6 Å on each side of the interface, and the same atoms of each slab alone, for up to three pairs of endings. The values are those of the pair with the highest work of separation less the cost of its two cuts, which is the potential's less what the bare slabs gain in DFT. Band edges are those of the unstrained bulk crystals in HSE06, plus any spin–orbit shift from r²SCAN in VASP, lined up by the atoms' potentials in each slab's middle, and followed to the interface along any field there.", "check_against_measurements": {"summary": "The valence offsets were compared with published measurements on 103 pairs, whatever face was measured, and the conduction offsets on 40, many of them derived from measured gaps. They were 0.91 and 0.93 eV off (root mean square). Half of the valence offsets were within 0.38 eV, but 19 missed by over 1 eV, and the worst by 3.9 eV. Sorted afterwards, those with a face that is said to be made neutral by a partly filled plane, or with a warning of a field, did no better than predicting no change, and those with a gap of over 6 eV were about 1.2 eV off. The work and the dipole are unchecked. About a fifth of the library was added after this comparison: most of its magnets, ordered alloys and semimetals, every crystal of over 24 atoms, and those with Pr, Nd or a noble gas.", "properties": {"valence offset": {"bar": "missed, with a mean error in a change of 0.92 eV, against a bar of 0.35 and 1.76 for predicting no change", "least_change_taken_as_resolved": "0.95 eV"}, "conduction offset": {"bar": "missed, with a mean error in a change of 0.70 eV, against a bar of 0.35 and 1.42 for predicting no change", "least_change_taken_as_resolved": "0.95 eV"}}}, "known_limit": "Where our DFT code holds a lanthanide's 4f shell in the core, it uses pslibrary's PAW files with an added f projector. That projector was set by agreement with VASP, so a repeat in VASP isn't wholly independent. Our DFT code often warns that a k-mesh, which is shifted off Γ, lacks the crystal's symmetry. For 107 bulk crystals with that warning, the HSE06 gaps were within 0.1 eV of VASP's. Its effect on the slabs is untested.", "warnings": ["The 4f electrons of Tb are held in the core, as for a trivalent atom, by pslibrary's PAW files with an added f projector that was set by agreement with VASP.", "Nothing tests how far the two crystals would react in time, or whether this interface could be grown. Other faces, endings or oxygen contents can give very different values."], "caution": "Some of these results are doubtful; see the notes after them.", "substrate": {"formula": "Nb2O5", "space_group": "C2/c", "lattice_lengths_A": [12.77, 4.868, 5.545], "face": "(100)", "cells_in_the_ending": 1, "outer_planes_before_relaxing": "O₂, Nb₂ at 0.8 Å, O₂ at 1.2 Å, O₂ at 2.5 Å", "on_the_relaxed_bare_face": "each element's outermost atom lies at a depth of 0.0 Å for O and 0.8 Å for Nb", "hse06_gap_eV": 4.11, "r2scan_rvv10_gap_without_spin_orbit_coupling_eV": 3.09, "spin_orbit_coupling_included": true, "bare_ionisation_energy_eV": 8.83, "bare_electron_affinity_eV": 4.72}, "film": {"formula": "RbTbS2", "space_group": "R-3m", "lattice_lengths_A": [4.062, 4.062, 22.829], "face": "(10-14)", "cells_in_the_ending": 1, "outer_planes_before_relaxing": "RbTbS, S at 0.4 Å, RbTbS at 3.1 Å", "on_the_relaxed_bare_face": "each element's outermost atom lies at a depth of 0.0 Å for Rb, 0.1 Å for S and 0.5 Å for Tb", "note": "The lattice lengths are the unstrained crystal's, and the bare levels the strained film's.", "hse06_gap_eV": 3.13, "r2scan_rvv10_gap_without_spin_orbit_coupling_eV": 2.59, "spin_orbit_coupling_included": true, "bare_ionisation_energy_eV": 5.16, "bare_electron_affinity_eV": 2.03}, "fit": "3 cells of RbTbS₂(10-14) on 4 of Nb₂O₅(100), with [12-3-1] along [010], in 108.0 Å² and 252 atoms; the film is strained by +0.3% and −1.1% in the plane and +0.4% along its normal", "values": {"valence_offset_eV": 2.69, "conduction_offset_eV": 1.71, "work_of_separation_J_per_m2": 0.7, "shortest_distance_across_A": 2.36, "interface_dipole_eV": -0.98, "alignment": "staggered (type II), with the lower conduction edge in Nb₂O₅ and the higher valence edge in RbTbS₂"}, "standard_errors": {}, "definitions": {"valence_offset_eV": "The film's valence edge less the substrate's.", "conduction_offset_eV": "The film's conduction edge less the substrate's.", "work_of_separation_J_per_m2": "The energy to part the interface into two relaxed slabs, with the film still strained.", "shortest_distance_across_A": "The shortest distance between an atom of the substrate and one of the film.", "interface_dipole_eV": "How far joining raises the film's levels against the substrate's, from where a common vacuum level puts them."}, "search": ["the learned potential PET-MAD, with D3's dispersion, relaxed 32 placings, and has a work of separation of 0.76 J/m² for this one", "Nb₂O₅ ends, before relaxing and in one cell of its face, in O₂, Nb₂ at 0.8 Å, O₂ at 1.2 Å, O₂ at 2.5 Å", "RbTbS₂ ends, before relaxing and in one cell of its face, in RbTbS, S at 0.4 Å, RbTbS at 3.1 Å", "the potential has no spin, and was given Y in place of Tb"], "other_endings": [], "bonding": "shortest distance across 2.36 Å (Tb–O, the film's atom first); contacts within 1.17 times their covalent radii and 0.7 Å of both atoms' shortest: Tb–O 3.7 per nm² at 2.36–2.68 Å, S–Nb 1.9 per nm² at 2.52–2.57 Å, Rb–O 4.6 per nm² at 2.78–3.26 Å, Rb–Nb 0.9 per nm² at 3.43 Å", "structure": {"cell_A": [[-9.736, 0.0, 0.0], [-4.868, -11.089, 0.0], [0.0, 0.0, 51.84]], "symbols": "O O Nb Nb O O O O O O Nb Nb O O O O Nb Nb O O O O O O Nb Nb O O O O Nb Nb O O O O O O Nb Nb O O O O Nb Nb O O O O O O Nb Nb O O O O Nb Nb O O O O O O Nb Nb O O O O Nb Nb O O O O O O Nb Nb O O O O Nb Nb O O O O O O Nb Nb O O O O Nb Nb O O O O O O Nb Nb O O O O Nb Nb O O O O O O Nb Nb O O O O Nb Nb O O O O O O Nb Nb O O O O Nb Nb O O O O O O Nb Nb O O O O Nb Nb O O O O O O Nb Nb O O S Rb Tb S S Rb Tb S S Rb Tb S S Rb Tb S S Rb Tb S S Rb Tb S S Rb Tb S S Rb Tb S S Rb Tb S S Rb Tb S S Rb Tb S S Rb Tb S S Rb Tb S S Rb Tb S S Rb Tb S S Rb Tb S S Rb Tb S S Rb Tb S S Rb Tb S S Rb Tb S S Rb Tb S", "substrate_atoms": 168, "positions_from_the_learned_potential_A": [[-9.59, -0.42, 6.81], [-5.01, -3.2, 6.8], [-8.66, -2.01, 7.6], [-5.95, -4.78, 7.61], [-7.41, -3.42, 7.59], [-7.2, -0.65, 7.59], [-5.38, -4.67, 9.4], [-9.22, -1.9, 9.4], [-7.02, -2.77, 10.73], [-12.45, -11.08, 10.73], [-6.05, -4.22, 11.13], [-8.55, -1.45, 11.13], [-5.22, -0.57, 11.94], [-9.38, -3.35, 11.94], [-6.95, -4.4, 13.03], [-7.65, -1.63, 13.03], [-6.13, -0.74, 13.85], [-8.48, -3.51, 13.85], [-5.14, -2.2, 14.23], [-9.46, -4.97, 14.23], [-7.79, -3.04, 15.57], [-6.82, -0.27, 15.57], [-9.46, -1.12, 16.91], [-5.14, -3.89, 16.91], [-8.48, -2.58, 17.29], [-6.13, -5.35, 17.29], [-7.65, -4.46, 18.11], [-6.95, -1.69, 18.11], [-9.38, -2.72, 19.24], [-5.22, -5.5, 19.19], [-8.55, -4.65, 19.96], [-6.08, -1.9, 19.94], [-7.57, -0.57, 20.43], [-7.01, -3.36, 20.44], [-5.25, -1.42, 21.64], [-9.33, -4.17, 21.68], [-7.34, -5.28, 23.53], [-7.54, -2.39, 23.26], [-5.93, -1.25, 23.33], [-8.62, -3.93, 23.37], [-5.18, -2.85, 24.23], [-14.16, -10.97, 24.58], [-4.73, -0.42, 6.81], [-9.88, -3.2, 6.8], [-3.79, -2.01, 7.6], [-10.82, -4.78, 7.61], [-2.54, -3.42, 7.59], [-2.33, -0.65, 7.59], [-10.25, -4.67, 9.4], [-4.36, -1.9, 9.4], [-2.15, -2.77, 10.73], [-7.58, -11.08, 10.73], [-10.92, -4.22, 11.13], [-3.68, -1.45, 11.13], [-0.35, -0.57, 11.94], [-4.52, -3.35, 11.94], [-2.08, -4.4, 13.03], [-2.79, -1.63, 13.03], [-1.26, -0.74, 13.85], [-3.61, -3.51, 13.85], [-10.01, -2.2, 14.23], [-4.59, -4.97, 14.23], [-2.92, -3.04, 15.57], [-1.95, -0.27, 15.57], [-4.59, -1.12, 16.91], [-10.01, -3.89, 16.91], [-3.61, -2.58, 17.29], [-11.0, -5.35, 17.29], [-2.79, -4.46, 18.11], [-2.08, -1.69, 18.11], [-4.53, -2.77, 19.21], [-10.08, -5.53, 19.2], [-3.69, -4.61, 20.08], [-1.14, -1.83, 20.16], [-2.7, -0.54, 20.43], [-2.18, -3.29, 20.42], [-0.65, -1.46, 21.98], [-4.29, -4.21, 21.85], [-2.44, -5.51, 23.31], [-2.64, -2.55, 23.63], [-1.33, -1.33, 23.85], [-3.91, -4.23, 23.75], [-9.85, -2.92, 24.48], [-4.65, -0.17, 24.24], [-9.59, -5.97, 6.81], [-5.01, -8.74, 6.8], [-8.66, -7.55, 7.6], [-5.95, -10.32, 7.61], [-7.41, -8.96, 7.59], [-7.2, -6.19, 7.59], [-5.38, -10.22, 9.4], [-9.22, -7.45, 9.4], [-7.02, -8.31, 10.73], [-7.58, -5.54, 10.73], [-6.05, -9.77, 11.13], [-8.55, -7.0, 11.13], [-5.22, -6.12, 11.94], [-9.38, -8.89, 11.94], [-6.95, -9.95, 13.03], [-7.65, -7.17, 13.03], [-6.13, -6.28, 13.85], [-8.48, -9.06, 13.85], [-5.14, -7.75, 14.23], [-9.46, -10.52, 14.23], [-7.79, -8.59, 15.57], [-6.82, -5.82, 15.57], [-9.46, -6.66, 16.91], [-5.14, -9.43, 16.91], [-8.48, -8.12, 17.29], [-6.13, -10.89, 17.29], [-7.65, -10.0, 18.11], [-6.95, -7.23, 18.11], [-9.38, -8.28, 19.21], [-5.21, -11.07, 19.26], [-8.54, -10.2, 19.93], [-6.07, -7.43, 19.89], [-7.62, -6.11, 20.43], [-7.02, -8.87, 20.41], [-5.3, -6.83, 21.55], [-9.35, -9.77, 21.65], [-7.08, -10.74, 23.65], [-7.58, -8.06, 23.14], [-6.11, -6.89, 23.21], [-8.7, -9.65, 23.37], [-5.12, -8.3, 23.88], [-9.77, -5.48, 24.38], [-4.73, -5.97, 6.81], [-9.88, -8.74, 6.8], [-3.79, -7.55, 7.6], [-10.82, -10.32, 7.61], [-12.27, -8.96, 7.59], [-12.07, -6.19, 7.59], [-10.25, -10.22, 9.4], [-4.36, -7.45, 9.4], [-11.89, -8.31, 10.73], [-2.72, -5.54, 10.73], [-10.92, -9.77, 11.13], [-3.68, -7.0, 11.13], [-10.09, -6.12, 11.94], [-4.52, -8.89, 11.94], [-11.82, -9.95, 13.03], [-12.52, -7.17, 13.03], [-11.0, -6.28, 13.85], [-13.35, -9.06, 13.85], [-10.01, -7.75, 14.23], [-14.33, -10.52, 14.23], [-12.66, -8.59, 15.57], [-11.68, -5.82, 15.57], [-4.59, -6.66, 16.91], [-10.01, -9.43, 16.91], [-3.61, -8.12, 17.29], [-11.0, -10.89, 17.29], [-12.52, -10.0, 18.11], [-11.82, -7.23, 18.11], [-4.51, -8.32, 19.2], [-10.08, -11.08, 19.18], [-13.4, -10.19, 20.04], [-10.93, -7.39, 20.01], [-2.68, -6.08, 20.4], [-11.87, -8.86, 20.37], [-10.34, -7.06, 21.86], [-13.92, -9.7, 21.82], [-11.86, -10.72, 23.28], [-12.27, -8.04, 24.43], [-10.85, -6.79, 23.63], [-13.38, -9.57, 23.65], [-9.76, -8.48, 24.32], [-5.0, -5.67, 24.25], [-6.2, -3.55, 44.99], [-2.96, -2.82, 45.04], [-8.58, -4.7, 44.55], [-9.51, -2.07, 44.56], [-8.67, -4.66, 41.91], [-3.85, -0.22, 41.81], [-9.6, -2.03, 41.8], [-5.6, -10.53, 41.59], [-9.54, -2.06, 39.02], [-8.0, -5.0, 38.8], [-2.32, -3.15, 38.8], [-3.22, -0.54, 38.57], [-2.29, -3.15, 36.02], [-8.87, -2.39, 35.79], [-3.19, -0.54, 35.79], [-5.7, -1.63, 35.57], [-3.16, -0.53, 33.01], [-1.62, -3.47, 32.79], [-7.3, -5.32, 32.79], [-8.19, -2.71, 32.56], [-7.23, -5.35, 30.05], [-2.46, -0.89, 29.68], [-8.15, -2.75, 29.74], [-9.06, -0.16, 29.65], [-7.99, -2.69, 27.06], [-6.57, -5.6, 26.63], [-10.38, -3.92, 26.49], [-1.71, -1.27, 26.42], [-9.44, -10.94, 44.99], [-6.21, -10.21, 45.04], [-6.96, -1.0, 44.55], [-12.76, -9.46, 44.56], [-7.05, -0.96, 41.91], [-7.1, -7.61, 41.81], [-12.85, -9.42, 41.8], [-3.98, -6.83, 41.59], [-12.79, -9.45, 39.02], [-6.38, -1.3, 38.8], [-5.57, -10.54, 38.8], [-6.46, -7.94, 38.57], [-5.54, -10.54, 36.02], [-12.11, -9.78, 35.79], [-6.43, -7.93, 35.79], [-8.95, -9.02, 35.57], [-6.4, -7.93, 33.01], [-4.86, -10.87, 32.79], [-5.67, -1.62, 32.79], [-11.44, -10.11, 32.56], [-5.61, -1.64, 30.06], [-5.72, -8.28, 29.9], [-11.42, -10.12, 29.78], [-12.3, -7.49, 29.62], [-11.42, -10.13, 27.09], [-4.86, -1.83, 26.77], [-9.04, -0.09, 26.86], [-5.04, -8.61, 26.92], [-7.82, -7.25, 44.99], [-4.58, -6.52, 45.04], [-10.21, -8.4, 44.55], [-11.14, -5.77, 44.56], [-10.29, -8.35, 41.91], [-5.48, -3.91, 41.81], [-11.22, -5.73, 41.8], [-2.36, -3.13, 41.59], [-11.17, -5.76, 39.02], [-9.63, -8.7, 38.8], [-3.95, -6.85, 38.8], [-4.84, -4.24, 38.57], [-3.92, -6.84, 36.02], [-10.49, -6.08, 35.79], [-4.81, -4.23, 35.79], [-7.33, -5.33, 35.57], [-4.78, -4.23, 33.01], [-3.24, -7.17, 32.79], [-8.92, -9.02, 32.79], [-9.81, -6.41, 32.56], [-8.89, -9.05, 30.06], [-4.08, -4.56, 29.59], [-9.79, -6.41, 29.76], [-10.64, -3.81, 29.46], [-9.79, -6.54, 27.13], [-8.25, -9.35, 26.75], [-12.35, -7.6, 26.8], [-3.19, -4.75, 26.29]], "relaxed_positions_A": [[-9.59, -0.42, 6.81], [-5.01, -3.2, 6.8], [-8.66, -2.01, 7.6], [-5.95, -4.78, 7.61], [-7.41, -3.42, 7.59], [-7.2, -0.65, 7.59], [-5.38, -4.67, 9.4], [-9.22, -1.9, 9.4], [-7.02, -2.77, 10.73], [-12.45, -11.08, 10.73], [-6.05, -4.22, 11.13], [-8.55, -1.45, 11.13], [-5.22, -0.57, 11.94], [-9.38, -3.35, 11.94], [-6.95, -4.4, 13.03], [-7.65, -1.63, 13.03], [-6.13, -0.74, 13.85], [-8.48, -3.51, 13.85], [-5.14, -2.2, 14.23], [-9.46, -4.97, 14.23], [-7.79, -3.04, 15.57], [-6.82, -0.27, 15.57], [-9.46, -1.12, 16.91], [-5.14, -3.89, 16.91], [-8.48, -2.58, 17.29], [-6.13, -5.35, 17.29], [-7.65, -4.46, 18.11], [-6.95, -1.69, 18.11], [-9.37, -2.72, 19.23], [-5.22, -5.5, 19.18], [-8.56, -4.63, 19.97], [-6.07, -1.88, 19.95], [-7.56, -0.56, 20.42], [-7.01, -3.34, 20.44], [-5.26, -1.4, 21.64], [-9.33, -4.16, 21.68], [-7.36, -5.28, 23.52], [-7.52, -2.39, 23.26], [-5.97, -1.19, 23.34], [-8.63, -3.9, 23.39], [-5.18, -2.85, 24.23], [-14.17, -10.99, 24.57], [-4.73, -0.42, 6.81], [-9.88, -3.2, 6.8], [-3.79, -2.01, 7.6], [-10.82, -4.78, 7.61], [-2.54, -3.42, 7.59], [-2.33, -0.65, 7.59], [-10.25, -4.67, 9.4], [-4.36, -1.9, 9.4], [-2.15, -2.77, 10.73], [-7.58, -11.08, 10.73], [-10.92, -4.22, 11.13], [-3.68, -1.45, 11.13], [-0.35, -0.57, 11.94], [-4.52, -3.35, 11.94], [-2.08, -4.4, 13.03], [-2.79, -1.63, 13.03], [-1.26, -0.74, 13.85], [-3.61, -3.51, 13.85], [-10.01, -2.2, 14.23], [-4.59, -4.97, 14.23], [-2.92, -3.04, 15.57], [-1.95, -0.27, 15.57], [-4.59, -1.12, 16.91], [-10.01, -3.89, 16.91], [-3.61, -2.58, 17.29], [-11.0, -5.35, 17.29], [-2.79, -4.46, 18.11], [-2.08, -1.69, 18.11], [-4.53, -2.77, 19.2], [-10.08, -5.53, 19.2], [-3.7, -4.59, 20.12], [-1.13, -1.82, 20.19], [-2.7, -0.52, 20.42], [-2.18, -3.28, 20.43], [-0.63, -1.44, 21.95], [-4.31, -4.2, 21.84], [-2.45, -5.5, 23.26], [-2.64, -2.53, 23.62], [-1.35, -1.3, 23.91], [-3.92, -4.19, 23.83], [-9.85, -2.88, 24.45], [-4.64, -0.17, 24.24], [-9.59, -5.97, 6.81], [-5.01, -8.74, 6.8], [-8.66, -7.55, 7.6], [-5.95, -10.32, 7.61], [-7.41, -8.96, 7.59], [-7.2, -6.19, 7.59], [-5.38, -10.22, 9.4], [-9.22, -7.45, 9.4], [-7.02, -8.31, 10.73], [-7.58, -5.54, 10.73], [-6.05, -9.77, 11.13], [-8.55, -7.0, 11.13], [-5.22, -6.12, 11.94], [-9.38, -8.89, 11.94], [-6.95, -9.95, 13.03], [-7.65, -7.17, 13.03], [-6.13, -6.28, 13.85], [-8.48, -9.06, 13.85], [-5.14, -7.75, 14.23], [-9.46, -10.52, 14.23], [-7.79, -8.59, 15.57], [-6.82, -5.82, 15.57], [-9.46, -6.66, 16.91], [-5.14, -9.43, 16.91], [-8.48, -8.12, 17.29], [-6.13, -10.89, 17.29], [-7.65, -10.0, 18.11], [-6.95, -7.23, 18.11], [-9.37, -8.27, 19.2], [-5.22, -11.06, 19.26], [-8.55, -10.18, 19.95], [-6.05, -7.41, 19.9], [-7.61, -6.09, 20.42], [-7.02, -8.86, 20.4], [-5.3, -6.81, 21.55], [-9.36, -9.75, 21.64], [-7.07, -10.71, 23.67], [-7.58, -8.05, 23.11], [-6.13, -6.86, 23.2], [-8.71, -9.62, 23.38], [-5.14, -8.3, 23.85], [-9.79, -5.42, 24.36], [-4.73, -5.97, 6.81], [-9.88, -8.74, 6.8], [-3.79, -7.55, 7.6], [-10.82, -10.32, 7.61], [-12.27, -8.96, 7.59], [-12.07, -6.19, 7.59], [-10.25, -10.22, 9.4], [-4.36, -7.45, 9.4], [-11.89, -8.31, 10.73], [-2.72, -5.54, 10.73], [-10.92, -9.77, 11.13], [-3.68, -7.0, 11.13], [-10.09, -6.12, 11.94], [-4.52, -8.89, 11.94], [-11.82, -9.95, 13.03], [-12.52, -7.17, 13.03], [-11.0, -6.28, 13.85], [-13.35, -9.06, 13.85], [-10.01, -7.75, 14.23], [-14.33, -10.52, 14.23], [-12.66, -8.59, 15.57], [-11.68, -5.82, 15.57], [-4.59, -6.66, 16.91], [-10.01, -9.43, 16.91], [-3.61, -8.12, 17.29], [-11.0, -10.89, 17.29], [-12.52, -10.0, 18.11], [-11.82, -7.23, 18.11], [-4.51, -8.32, 19.19], [-10.08, -11.07, 19.17], [-13.41, -10.17, 20.07], [-10.92, -7.37, 20.04], [-2.68, -6.07, 20.41], [-11.88, -8.86, 20.36], [-10.33, -7.05, 21.85], [-13.91, -9.69, 21.83], [-11.87, -10.7, 23.24], [-12.27, -8.03, 24.4], [-10.88, -6.74, 23.64], [-13.41, -9.54, 23.69], [-9.77, -8.47, 24.32], [-5.01, -5.66, 24.23], [-6.18, -3.56, 44.98], [-2.95, -2.83, 45.03], [-8.57, -4.71, 44.55], [-9.5, -2.08, 44.56], [-8.65, -4.67, 41.91], [-3.84, -0.23, 41.8], [-9.58, -2.04, 41.8], [-5.58, -10.54, 41.58], [-9.53, -2.07, 39.02], [-7.99, -5.01, 38.79], [-2.31, -3.16, 38.79], [-3.2, -0.56, 38.56], [-2.28, -3.16, 36.01], [-8.85, -2.4, 35.79], [-3.17, -0.55, 35.78], [-5.69, -1.64, 35.56], [-3.14, -0.55, 33.01], [-1.6, -3.48, 32.78], [-7.28, -5.33, 32.78], [-8.17, -2.73, 32.55], [-7.22, -5.35, 29.99], [-2.46, -0.9, 29.74], [-8.13, -2.76, 29.76], [-9.06, -0.16, 29.63], [-7.96, -2.69, 27.0], [-6.55, -5.61, 26.67], [-10.34, -3.93, 26.52], [-1.72, -1.26, 26.39], [-9.42, -10.95, 44.98], [-6.19, -10.23, 45.03], [-6.94, -1.01, 44.55], [-12.74, -9.48, 44.56], [-7.03, -0.97, 41.91], [-7.08, -7.62, 41.8], [-12.83, -9.43, 41.8], [-3.96, -6.84, 41.58], [-12.77, -9.46, 39.02], [-6.36, -1.31, 38.79], [-5.55, -10.55, 38.79], [-6.45, -7.95, 38.56], [-5.52, -10.55, 36.01], [-12.1, -9.79, 35.79], [-6.42, -7.94, 35.78], [-8.93, -9.03, 35.56], [-6.39, -7.94, 33.01], [-4.85, -10.88, 32.78], [-5.66, -1.63, 32.78], [-11.42, -10.12, 32.55], [-5.61, -1.64, 30.01], [-5.72, -8.28, 29.89], [-11.4, -10.12, 29.81], [-12.31, -7.49, 29.59], [-11.41, -10.13, 27.02], [-4.86, -1.82, 26.8], [-9.02, -0.09, 26.91], [-5.03, -8.61, 26.85], [-7.8, -7.26, 44.98], [-4.57, -6.53, 45.03], [-10.19, -8.41, 44.55], [-11.12, -5.78, 44.56], [-10.28, -8.36, 41.91], [-5.46, -3.93, 41.8], [-11.21, -5.74, 41.8], [-2.34, -3.14, 41.58], [-11.15, -5.77, 39.02], [-9.61, -8.71, 38.79], [-3.93, -6.86, 38.79], [-4.82, -4.25, 38.56], [-3.9, -6.85, 36.01], [-10.47, -6.1, 35.79], [-4.79, -4.25, 35.78], [-7.31, -5.34, 35.56], [-4.76, -4.24, 33.01], [-3.22, -7.18, 32.78], [-8.9, -9.03, 32.78], [-9.8, -6.42, 32.55], [-8.88, -9.06, 30.0], [-4.08, -4.55, 29.67], [-9.77, -6.41, 29.78], [-10.64, -3.81, 29.38], [-9.78, -6.55, 27.09], [-8.25, -9.36, 26.76], [-12.33, -7.61, 26.84], [-3.19, -4.71, 26.24]], "largest_force_eV_per_A": 0.047}, "notes_on_the_results": {"warnings": ["Alone, the slab of Nb₂O₅ has states deep in its gap, as a face that isn't fully reconstructed does. Its bare levels, the dipole and the work may therefore be far from a real surface's, and so may the line-up where the crystals hardly bond.", "The joined cell has rearranged, moving an atom of O in Nb₂O₅ by 1.4 Å, and another search could end elsewhere."]}, "run_times": ["structure search with the learned potential PET-MAD and D3 (252 atoms): 685 s on 16 vCPUs (AMD EPYC).", "r²SCAN+rVV10 potentials and edges of a bulk crystal in our DFT code, 2 runs (4 to 14 atoms): 5 to 8 s each on 16 vCPUs (AMD EPYC, Intel Xeon).", "HSE06 band edges of a bulk crystal in our DFT code (14 atoms): 19 s on 16 vCPUs (Intel Xeon).", "HSE06 band edges of a bulk crystal in our DFT code (4 atoms): 20 s on 16 vCPUs (AMD EPYC).", "r²SCAN+rVV10 relaxation of a slab in our DFT code, 3 runs (84 to 252 atoms): 121 to 882 s each on 16 vCPUs (AMD EPYC).", "r²SCAN+rVV10 single point of a slab in our DFT code (252 atoms): 237 s on 60 vCPUs (AMD EPYC).", "r²SCAN+rVV10 single point of a slab in our DFT code, 2 runs (84 to 168 atoms): 51 to 90 s each on 16 vCPUs (AMD EPYC)."]}